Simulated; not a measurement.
{"property": "local vibrational modes of a defect", "host": "silicon", "formula": "Si", "defect": "N on a site of Si paired with Sn on a site of Si", "symbol": "N_Si–Sn_Si", "charge": "+1", "space_group_of_the_host": "Fd-3m", "series": ["Local modes of N on a site of Si paired with another defect, in silicon", "Local modes of N_Si–Sn_Si in silicon, by charge", "Local modes of N_Si–Sn_Si(+1) across hosts"], "method": "Every value is calculated by DFT, and not measured, in the plane-wave PAW program VASP 6.6.1, and is in the meta-GGA r²SCAN unless it's under another method's name. The cell has 216 sites, on the lattice of r²SCAN in our DFT code, with one mean-value k-point, a cutoff of 500 eV and the PAW files N_GW_new, Si and Sn_d. Its charge has a uniform background, and its forces no correction for that. Each run began with a rough one in PBEsol, from neutral atoms, whose mismatch in charge can set off a BRMIX warning there. The form and spin that it starts from were the lowest at this charge in HSE06, in a search of many sites, shapes and spins in our DFT code, on an earlier build, in which this charge is stable for some Fermi levels. That leaves out states whose carrier spreads into the host's bands. Such a search misses a lower form in about 4% of cases. r²SCAN relaxed that start, and moved the light atom (N#1) by ±0.02 Å along three axes. The other force constants began as the perfect supercell's in r²SCAN, with guessed springs for new bonds. Those that a local mode needs were then calculated, by further moves along it, until at least 95% of it lay along calculated moves. That analysis is by our own code. To compare methods, the GGAs PBEsol and RPBE were each set to relax the defect in that cell, and to move it there along the highest of those modes, up to three (only the highest of a degenerate set), allowing for a small change in their shape. All keep that one lattice. Each method's own would change its values. There is no dispersion term, spin–orbit coupling, temperature or zero-point expansion of the lattice.", "lab_check": "For modes of heavier atoms, r²SCAN passed a check against 45 measured lines in semiconductors, with none in an oxide. It found no mode for one. Its harmonic values of the rest were 2.0% off on average and 9% at worst, and its changes between defects in one host were 8% off, with the right sign in 269 of the 270 that were over 3%. HSE06 was about 2% off, and PBEsol and RPBE 3 to 4% too low. Over both H and heavier atoms, 45 isotope shifts were 4.6% off. Most of the measured lines were read in abstracts, reviews and tables, and no mode in a gap of the host's bands was among them.", "known_error": "In four defects in silicon, a 2×2×2 k-mesh changed the local modes in this cell by at most 1.3%. But it changed the two of H beside Pt by 6% and 25%, and H beside Ag didn't converge on it, so a defect with a deep level and a soft bond can be much further off. Harder PAW files at 950 eV changed 115 defects' modes by 0.5% on average and 7% at most. Moving every atom changed three defects' by at most 0.2%. A mode near a band's edge can count as local in one cell and not in another, and one can be missed if it's weakly localised, above all in a gap, or if it lies mostly on a displaced neighbour. Under 1,000 cm⁻¹ HSE06's values, which come from its forces, are now and then rough. ", "definitions": "A local mode here lies outside the perfect crystal's phonon bands (over 1% above their top, or in a gap and 2.5% clear of them), and has at least 30% of its kinetic energy on the light atoms and their neighbours. The defect's other atoms may have modes of their own, which are given apart, and only where they were calculated and lie over 2% above the bands. The point group is that of the atoms within about 3 Å of the defect, to 0.05 Å. Modes that it makes degenerate are given as one, at their mean, since the cell's shape and its k-points can split them, and can lower the point group too. Wavenumbers are harmonic unless they're called anharmonic, and are for each element's commonest isotope. Whether a mode shows in infrared absorption or Raman scattering isn't calculated. A light atom's force constants and own wavenumbers are with every other atom held, along its three principal axes, and aren't lines of a spectrum. Its quartiles are those of the wavenumbers among which its kinetic energy along that axis is shared once all atoms move. Inside the host's bands these are rough, since they rest mostly on the perfect crystal's force constants, and are no sharp lines. A small v is a vacancy.", "notes": ["In a cell of 64 sites with one k-point its structure, its electrons or its highest mode changed, so the methods aren't compared there, and HSE06 wasn't run.", "Its values may then still depend on the cell's size and the k-points."], "structure_in_r²SCAN": {"shape": "One N lies on a 4-fold site of Si, with 3 Si at 1.96 Å and 1 Sn at 2.42 Å. One Sn lies on a 4-fold site of Si, with 1 N at 2.42 Å and 3 Si at 2.57 Å. Those two atoms are 2.42 Å apart.", "point_group": "C3v", "atoms_Å": {"N#1": "0.000 0.000 0.000", "Si#2": "-1.063 1.065 -1.251", "Si#3": "1.252 1.065 1.064", "Si#4": "-1.065 -1.252 1.065", "Sn#5": "1.395 -1.391 -1.396"}, "largest_force_left_eV/Å": 0.005}, "electrons_in_r²SCAN": {"net_spin_μB": 0, "least_gap_within_one_spin_at_the_k_point_eV": 0.7, "energies_of_other_net_spins_above_it_unrelaxed_eV": {"2 μB": 0.73}}, "top_of_the_host's_phonon_bands_in_r²SCAN": "519 cm⁻¹, from the force constants of a perfect cell of 216 sites.", "local_modes": [{"r²SCAN_wavenumber_cm⁻¹": 525, "degeneracy": 2, "split_in_this_cell_into_cm⁻¹": [526, 523], "lies": "1% above the host's phonon bands", "shares_of_its_kinetic_energy": {"N#1": 0.28, "Si#4": 0.04, "Si#3": 0.04, "Si#2": 0.03}, "isotopes_in_r²SCAN": [{"change": "¹⁵N in place of ¹⁴N at N#1", "no_value": "It then mixes with other modes, or no longer counts as local."}], "by_method_cm⁻¹": {"r²SCAN": 526, "PBEsol": 520, "RPBE": 521}, "methods'_range_as_%_of_their_mean": 1.1}], "light_atoms_in_r²SCAN": [{"atom": "N#1", "neighbours_Å": {"Si#2": 1.957, "Si#3": 1.958, "Si#4": 1.959, "Sn#5": 2.415}, "principal_axes": [{"axis": "0.68 -0.05 0.73", "force_constant_eV/Å²": 11.3, "own_wavenumber_cm⁻¹": 469, "quartiles_cm⁻¹": [420, 520, 530]}, {"axis": "-0.44 -0.83 0.35", "force_constant_eV/Å²": 11.1, "own_wavenumber_cm⁻¹": 464, "quartiles_cm⁻¹": [420, 510, 520]}, {"axis": "-0.58 0.56 0.59", "force_constant_eV/Å²": 8.04, "own_wavenumber_cm⁻¹": 395, "quartiles_cm⁻¹": [360, 390, 440]}]}], "bonds_by_method_Å": {"mean from N#1 to Si#2, Si#3 and Si#4": {"r²SCAN": 1.958, "PBEsol": 1.947, "RPBE": 1.962}}, "host_crystal": {"primitive_cell_Å": ["0.0000 2.7221 -2.7221", "-2.7221 -2.7221 0.0000", "0.0000 2.7221 2.7221"], "supercell_matrices": {"216 sites": [[-3, -6, -3], [-3, 0, 3], [-3, 0, -3]]}}, "run_times": ["r²SCAN relaxation, force constants and local modes, in VASP, in the main cell (216 atoms): 6,732 s on 32 vCPUs (AMD EPYC).", "r²SCAN relaxation and displacements, in VASP, in the small cell (64 atoms): 338 s on 16 vCPUs (AMD EPYC).", "PBEsol relaxation and displacements, in VASP, in the main cell (216 atoms): 1,028 s on 32 vCPUs (AMD EPYC).", "RPBE relaxation and displacements, in VASP, in the main cell (216 atoms): 569 s on 32 vCPUs (AMD EPYC).", "r²SCAN single point at another spin, in VASP, in the main cell (216 atoms): 300 s on 32 vCPUs (Intel Xeon)."]}